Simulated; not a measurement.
{"material": "Pm-3m NbIr₃(111) on Pnma SnSe(100)", "family": "metals on semiconductors and insulators", "design": {"substrate": "SnSe", "film": "NbIr3", "fit": 1}, "method": "One abrupt interface between two stoichiometric slabs in vacuum, at 0 K, with the film strained to the substrate. Indices are on the axes of each space group's standard setting. Each crystal was relaxed beforehand in r²SCAN+rVV10 in VASP. The learned potential PET-MAD ranked its faces and endings, and with D3 chose the arrangement, and but for magnetic metals and some other magnets set the film's thinning and inner displacements and each slab's far face, which DFT holds as they are. r²SCAN+rVV10 in our DFT code (PAW, 480 eV, dipole correction) relaxed up to 6 Å on each side of the interface, and the same atoms of each slab alone, for up to three pairs of endings. The values are those of the pair with the highest work of separation less the cost of its two cuts, which is the potential's less what the bare slabs gain in DFT. Band edges are those of the unstrained bulk crystals in HSE06, plus any spin–orbit shift from r²SCAN in VASP, lined up by the atoms' potentials in each slab's middle, and followed to the interface along any field there.", "check_against_measurements": {"summary": "The barriers were compared with published measurements on 249 pairs, whatever face was measured and with a pair's two barriers related by its measured gap, and were 0.45 eV off for electrons and 0.53 for holes (root mean square), with the largest misses on wide gaps. Their differences between two substrates under one metal beat predicting none, though for electrons only narrowly without the gaps of over 5 eV, but those between two metals on one substrate didn't: they were 0.44 eV off against 0.38, though 70% of those measured at 0.2 eV or more had the right sign. The works were compared with those of 62 pairs, mostly from liquid drops on ceramics or glass and then raised by 28% (the median by which the solid metals' calculated surface energies exceed their liquids' measured surface tensions), and were 0.76 J/m² too high on average, most of all on nitrides, SiC and diamond, and their differences were worse than predicting none (1.04 against 0.54 J/m²). The dipole is unchecked. Where two metals' barriers were calculated to differ by 0.65 eV or more, the measured difference was typically a third of that, so a ranking of metals is the calculation's, and may not hold in real contacts. The 25 electron barriers that were calculated at 0.6 eV or less, with 1.5 eV or more for holes, were 0.5 eV too low on average. About a fifth of the library was added after this comparison: most of its magnets, ordered alloys and semimetals, every crystal of over 24 atoms, and those with Pr, Nd or a noble gas. Eleven electron barriers with those metals, seven of them Cr's, were then 0.77 eV off, or 0.43 without Cr on BN, which was 2.2 eV too low. Three more were stopped unfinished.", "properties": {"electron barrier": {"bar": "missed, with an error in a change of substrate of 0.63 eV, against a bar of 0.40 and 1.31 for predicting no change", "least_change_taken_as_resolved": "0.65 eV"}, "hole barrier": {"bar": "missed, with an error in a change of substrate of 0.80 eV, against a bar of 0.40 and 1.71 for predicting no change", "least_change_taken_as_resolved": "0.8 eV"}}, "failed": {"a barrier's change between two metals on one substrate": "an error of 0.44 eV, against a bar of 0.40 and 0.38 for predicting no change", "work of separation": "an error in a change of 1.04 J/m², against a bar of 0.45 and 0.54 for predicting no change"}}, "known_limit": "Against measurements of liquid metals on crystals with a gap, this method's works of separation did worse than predicting no change. They are those of ideal, clean faces, and can be many times the measured ones, above all on diamond, SiC and nitrides.", "warnings": ["Nothing tests how far the two crystals would react in time, or whether this interface could be grown. Other faces, endings or oxygen contents can give very different values."], "caution": "Some of these results are doubtful; see the notes after them.", "substrate": {"formula": "SnSe", "space_group": "Pnma", "lattice_lengths_A": [11.486, 4.112, 4.608], "face": "(100)", "cells_in_the_ending": 1, "outer_planes_before_relaxing": "Sn, Se at 0.3 Å, Se at 2.7 Å", "on_the_relaxed_bare_face": "each element's outermost atom lies at a depth of 0.0 Å for Sn and 0.3 Å for Se", "hse06_gap_eV": 0.98, "r2scan_rvv10_gap_without_spin_orbit_coupling_eV": 0.84, "spin_orbit_coupling_included": true, "bare_ionisation_energy_eV": 4.73, "bare_electron_affinity_eV": 3.75}, "film": {"formula": "NbIr3", "space_group": "Pm-3m", "lattice_lengths_A": [3.888, 3.888, 3.888], "face": "(111)", "cells_in_the_ending": 1, "outer_planes_before_relaxing": "NbIr₃, NbIr₃ at 2.2 Å", "on_the_relaxed_bare_face": "each element's outermost atom lies at a depth of 0.0 Å for Nb and 0.0 Å for Ir", "note": "The lattice lengths are the unstrained crystal's, and the bare levels the strained film's.", "bare_work_function_eV": 5.38}, "fit": "3 cells of NbIr₃(111) on 4 of SnSe(100), with [11-2] along [001], in 75.8 Å² and 136 atoms; the film is strained by −0.3% and −3.2% in the plane and +0.9% along its normal", "values": {"electron_barrier_eV": 0.22, "hole_barrier_eV": 0.76, "work_of_separation_J_per_m2": 1.87, "shortest_distance_across_A": 2.44, "interface_dipole_eV": 1.41}, "standard_errors": {}, "definitions": {"electron_barrier_eV": "The substrate's conduction edge less the Fermi level.", "hole_barrier_eV": "The Fermi level less the substrate's valence edge.", "work_of_separation_J_per_m2": "The energy to part the interface into two relaxed slabs, with the film still strained.", "shortest_distance_across_A": "The shortest distance between an atom of the substrate and one of the film.", "interface_dipole_eV": "How far joining raises the film's levels against the substrate's, from where a common vacuum level puts them."}, "search": ["the learned potential PET-MAD, with D3's dispersion, relaxed 32 placings, and has a work of separation of 1.97 J/m² for this one", "SnSe ends, before relaxing and in one cell of its face, in Sn, Se at 0.3 Å, Se at 2.7 Å", "NbIr₃ ends, before relaxing and in one cell of its face, in NbIr₃, NbIr₃ at 2.2 Å"], "other_endings": [], "bonding": "shortest distance across 2.44 Å (Ir–Se, the film's atom first); contacts within 1.17 times their covalent radii and 0.7 Å of both atoms' shortest: Ir–Se 5.3 per nm² at 2.44–2.54 Å, Nb–Se 5.3 per nm² at 2.63–2.88 Å, Ir–Sn 13.2 per nm² at 2.65–3.16 Å", "structure": {"cell_A": [[0.0, 9.216, 0.0], [-8.224, -4.608, 0.0], [0.0, 0.0, 48.0]], "symbols": "Sn Se Se Sn Sn Se Se Sn Sn Se Se Sn Sn Se Se Sn Sn Se Se Sn Sn Se Se Sn Sn Se Se Sn Sn Se Se Sn Sn Se Se Sn Sn Se Se Sn Sn Se Se Sn Sn Se Se Sn Sn Se Se Sn Sn Se Se Sn Sn Se Se Sn Sn Se Se Sn Nb Ir Ir Ir Nb Ir Ir Ir Nb Ir Ir Ir Nb Ir Ir Ir Nb Ir Ir Ir Nb Ir Ir Ir Nb Ir Ir Ir Nb Ir Ir Ir Nb Ir Ir Ir Nb Ir Ir Ir Nb Ir Ir Ir Nb Ir Ir Ir Nb Ir Ir Ir Nb Ir Ir Ir Nb Ir Ir Ir Nb Ir Ir Ir Nb Ir Ir Ir Nb Ir Ir Ir", "substrate_atoms": 64, "positions_from_the_learned_potential_A": [[-1.04, 4.13, 6.98], [-3.1, 2.27, 7.29], [-1.05, 4.58, 9.68], [-3.1, 1.81, 9.98], [-1.03, 2.87, 12.74], [-3.08, 0.09, 13.08], [-1.03, 2.39, 15.47], [-3.08, 0.56, 15.8], [-1.03, 4.04, 18.49], [-3.08, 2.22, 18.82], [-1.03, 4.52, 21.21], [-3.08, 1.74, 21.55], [-1.0, 3.25, 23.85], [-3.08, 0.29, 24.6], [-1.36, 1.75, 27.74], [-3.13, -0.75, 27.44], [-1.04, -0.48, 6.98], [-3.1, 6.88, 7.29], [-1.05, -0.03, 9.68], [-3.1, 6.42, 9.98], [-1.03, 7.48, 12.74], [-3.08, 4.7, 13.08], [-1.03, 7.0, 15.47], [-3.08, 5.17, 15.8], [-1.03, -0.56, 18.49], [-3.08, 6.82, 18.82], [-1.03, -0.09, 21.21], [-3.08, 6.35, 21.55], [-0.98, 7.79, 24.14], [-3.08, 4.86, 24.55], [-0.31, 7.34, 26.96], [-3.08, 5.39, 27.6], [-5.16, -0.48, 6.98], [-7.21, -2.34, 7.29], [-5.16, -0.03, 9.68], [-7.21, -2.8, 9.98], [-5.14, -1.74, 12.74], [-7.2, 4.7, 13.08], [-5.14, -2.22, 15.47], [-7.2, 5.17, 15.8], [-5.14, -0.56, 18.49], [-7.2, -2.39, 18.82], [-5.14, -0.09, 21.21], [-7.2, -2.87, 21.55], [-5.16, -1.42, 24.1], [-7.18, 4.97, 24.39], [-5.85, -1.88, 26.95], [-6.27, 4.56, 27.41], [-5.16, 4.13, 6.98], [-7.21, 2.27, 7.29], [-5.16, 4.58, 9.68], [-7.21, 1.81, 9.98], [-5.14, 2.87, 12.74], [-7.2, 0.09, 13.08], [-5.14, 2.39, 15.47], [-7.2, 0.56, 15.8], [-5.14, 4.04, 18.49], [-7.2, 2.22, 18.82], [-5.14, 4.52, 21.21], [-7.2, 1.74, 21.55], [-5.16, 3.25, 23.86], [-7.19, 0.36, 24.39], [-4.82, 1.76, 27.74], [-8.11, -0.05, 27.4], [-5.83, 4.04, 41.02], [-1.75, 6.32, 40.99], [-4.44, 6.32, 40.99], [-3.09, 4.05, 40.99], [-3.1, 5.58, 38.84], [-7.2, 3.29, 38.79], [-4.47, 3.28, 38.8], [-5.83, 5.59, 38.79], [-5.83, -2.08, 36.53], [-4.46, 4.83, 36.53], [-7.21, 4.83, 36.53], [-3.09, 7.14, 36.53], [-5.83, 4.08, 34.27], [-1.72, 6.39, 34.28], [-4.46, 6.39, 34.29], [-3.09, 4.08, 34.28], [-3.09, 5.63, 32.01], [-7.22, 3.31, 32.02], [-4.46, 3.32, 32.01], [-5.83, 5.64, 32.04], [-5.83, -2.02, 29.58], [-4.48, 4.87, 29.82], [-1.7, 4.88, 29.82], [-3.09, 7.17, 29.82], [-0.35, 4.04, 41.02], [-4.49, 1.71, 40.99], [-7.18, 1.71, 40.99], [-5.83, -0.55, 40.99], [-5.84, 0.98, 38.84], [-1.72, 3.29, 38.79], [-7.21, -1.32, 38.8], [-0.35, 5.59, 38.79], [-0.35, 7.14, 36.53], [-7.2, 0.23, 36.53], [-1.72, 4.83, 36.53], [-5.83, 2.53, 36.53], [-0.35, 4.08, 34.27], [-4.45, 1.77, 34.28], [-7.21, 1.78, 34.29], [-5.83, -0.53, 34.29], [-5.83, 1.02, 32.05], [-1.72, 3.32, 32.01], [-7.19, -1.3, 32.03], [-0.35, 5.64, 32.04], [-0.34, 7.2, 29.59], [-7.2, 0.28, 29.87], [-4.49, 0.28, 29.79], [-5.85, 2.57, 29.84], [-3.09, -0.57, 41.02], [-7.23, -2.9, 40.99], [-1.69, 1.71, 40.99], [-0.35, 8.66, 40.99], [-0.36, 0.98, 38.84], [-4.46, -1.32, 38.79], [-1.73, 7.89, 38.8], [-3.09, 0.98, 38.79], [-3.09, 2.53, 36.53], [-1.72, 0.23, 36.53], [-4.46, 0.22, 36.53], [-0.35, 2.53, 36.53], [-3.09, -0.53, 34.26], [-7.2, -2.83, 34.29], [-1.73, 1.77, 34.28], [-0.36, 8.68, 34.3], [-0.36, 1.02, 32.05], [-4.48, -1.28, 31.99], [-1.7, 7.94, 32.0], [-3.09, 1.03, 31.94], [-3.09, 2.62, 29.53], [-1.69, 0.28, 29.79], [-7.21, 4.89, 29.87], [-0.32, 2.57, 29.84]], "relaxed_positions_A": [[-1.04, 4.13, 6.98], [-3.1, 2.27, 7.29], [-1.05, 4.58, 9.68], [-3.1, 1.81, 9.98], [-1.03, 2.87, 12.74], [-3.08, 0.09, 13.08], [-1.03, 2.39, 15.47], [-3.08, 0.56, 15.8], [-1.03, 4.04, 18.49], [-3.08, 2.22, 18.82], [-1.03, 4.52, 21.21], [-3.08, 1.74, 21.55], [-0.99, 3.29, 23.89], [-3.05, 0.12, 25.1], [-1.39, 1.85, 27.86], [-2.74, -0.95, 27.55], [-1.04, -0.48, 6.98], [-3.1, 6.88, 7.29], [-1.05, -0.03, 9.68], [-3.1, 6.42, 9.98], [-1.03, 7.48, 12.74], [-3.08, 4.7, 13.08], [-1.03, 7.0, 15.47], [-3.08, 5.17, 15.8], [-1.03, -0.56, 18.49], [-3.08, 6.82, 18.82], [-1.03, -0.09, 21.21], [-3.08, 6.35, 21.55], [-0.92, 7.67, 24.25], [-3.06, 4.9, 24.42], [-0.22, 7.34, 26.95], [-3.18, 5.33, 27.62], [-5.16, -0.48, 6.98], [-7.21, -2.34, 7.29], [-5.16, -0.03, 9.68], [-7.21, -2.8, 9.98], [-5.14, -1.74, 12.74], [-7.2, 4.7, 13.08], [-5.14, -2.22, 15.47], [-7.2, 5.17, 15.8], [-5.14, -0.56, 18.49], [-7.2, -2.39, 18.82], [-5.14, -0.09, 21.21], [-7.2, -2.87, 21.55], [-5.22, -1.52, 24.4], [-7.14, 4.91, 24.34], [-5.99, -1.81, 27.03], [-6.24, 4.72, 27.46], [-5.16, 4.13, 6.98], [-7.21, 2.27, 7.29], [-5.16, 4.58, 9.68], [-7.21, 1.81, 9.98], [-5.14, 2.87, 12.74], [-7.2, 0.09, 13.08], [-5.14, 2.39, 15.47], [-7.2, 0.56, 15.8], [-5.14, 4.04, 18.49], [-7.2, 2.22, 18.82], [-5.14, 4.52, 21.21], [-7.2, 1.74, 21.55], [-5.12, 3.24, 23.83], [-7.17, 0.39, 24.33], [-4.84, 1.76, 27.88], [-8.25, -0.01, 27.47], [-5.85, 4.04, 41.13], [-1.77, 6.32, 41.1], [-4.45, 6.32, 41.1], [-3.11, 4.06, 41.1], [-3.11, 5.59, 38.96], [-7.22, 3.29, 38.91], [-4.49, 3.29, 38.91], [-5.85, 5.59, 38.91], [-5.85, -2.08, 36.64], [-4.48, 4.84, 36.64], [-7.22, 4.84, 36.64], [-3.11, 7.14, 36.64], [-5.85, 4.08, 34.4], [-1.74, 6.39, 34.38], [-4.49, 6.39, 34.38], [-3.12, 4.08, 34.39], [-3.12, 5.63, 32.08], [-7.24, 3.32, 32.14], [-4.48, 3.33, 32.14], [-5.86, 5.64, 32.13], [-5.88, -2.01, 29.8], [-4.5, 4.89, 29.92], [-1.75, 4.88, 29.89], [-3.12, 7.18, 29.93], [-0.37, 4.04, 41.13], [-4.51, 1.72, 41.1], [-7.2, 1.72, 41.1], [-5.85, -0.55, 41.1], [-5.86, 0.98, 38.96], [-1.74, 3.29, 38.91], [-7.23, -1.32, 38.91], [-0.37, 5.59, 38.91], [-0.37, 7.14, 36.64], [-7.22, 0.23, 36.64], [-1.74, 4.84, 36.64], [-5.85, 2.53, 36.64], [-0.38, 4.08, 34.39], [-4.48, 1.77, 34.37], [-7.23, 1.78, 34.38], [-5.85, -0.52, 34.39], [-5.85, 1.03, 32.08], [-1.75, 3.33, 32.14], [-7.21, -1.28, 32.14], [-0.38, 5.64, 32.13], [-0.34, 7.19, 29.82], [-7.26, 0.27, 29.94], [-4.51, 0.27, 29.86], [-5.87, 2.57, 29.94], [-3.11, -0.57, 41.13], [-7.25, -2.89, 41.1], [-1.71, 1.72, 41.1], [-0.37, 8.67, 41.1], [-0.37, 0.98, 38.96], [-4.48, -1.32, 38.91], [-1.74, 7.9, 38.91], [-3.11, 0.98, 38.91], [-3.11, 2.53, 36.64], [-1.74, 0.23, 36.64], [-4.48, 0.23, 36.64], [-0.37, 2.53, 36.64], [-3.11, -0.52, 34.39], [-7.22, -2.83, 34.38], [-1.75, 1.78, 34.37], [-0.38, 8.69, 34.39], [-0.38, 1.03, 32.09], [-4.51, -1.27, 32.11], [-1.73, 7.95, 32.1], [-3.12, 1.04, 32.06], [-3.13, 2.6, 29.7], [-1.73, 0.28, 29.83], [-7.21, 4.87, 29.94], [-0.36, 2.57, 29.95]], "largest_force_eV_per_A": 0.027}, "notes_on_the_results": {"warnings": ["The joined cell has rearranged, moving an atom of Sn in SnSe by 1.6 Å, and another search could end elsewhere."]}, "run_times": ["structure search with the learned potential PET-MAD and D3 (136 atoms): 192 s on 16 vCPUs (Intel Xeon).", "r²SCAN+rVV10 potentials and edges of a bulk crystal in our DFT code (8 atoms): 18 s on 16 vCPUs (AMD EPYC).", "HSE06 band edges of a bulk crystal in our DFT code (8 atoms): 15 s on 16 vCPUs (AMD EPYC).", "r²SCAN+rVV10 relaxation of a slab in our DFT code, 3 runs (64 to 136 atoms): 109 to 1,048 s each on 16 vCPUs (Intel Xeon).", "r²SCAN+rVV10 single point of a slab in our DFT code (136 atoms): 257 s on 60 vCPUs (Intel Xeon).", "r²SCAN+rVV10 single point of a slab in our DFT code, 2 runs (64 to 72 atoms): 109 to 167 s each on 16 vCPUs (Intel Xeon)."]}